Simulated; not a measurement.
{"property": "segregation of a dopant, solute or vacancy to a planar fault", "host": "CdTe", "host_structure": "zinc-blende", "fault": "coherent twin boundary on (1 1 1)", "guest": "O on a site of Te, neutral", "series": ["Guests on sites of Te at the coherent twin boundary on (1 1 1) in zinc-blende CdTe"], "definition": "A segregation energy is that of the cell with the guest at a site, less that with it at the reference, 9.0 Å from the fault's middle. A negative one means that the fault binds the guest. The twin is a rotated one, which keeps the crystal's polarity. The record is for this charge alone, which needn't be the stable one.", "method": "r²SCAN, with plane waves and PAW, in a fixed periodic cell of 240 sites, in which the faults lie 19 Å apart and the guest 16.1 Å from its images. The learned potential PET-MAD, which knows no charge, relaxed 20 starts, with the guest or its neighbours pushed off each site. r²SCAN relaxed every atom, from each ideal site, shaken and without symmetry. The plane waves faded out smoothly about a cutoff of 540 eV, with Gaussian smearing of 0.01 eV, and energies are taken to zero width. The k-mesh was 2×2×1, shifted off Γ. The DFT code's search for lower electronic states ran on each final structure, and included magnetic ones. HSE06 and PBEsol repeated the main sites as single points on r²SCAN's structures, at 510 and 510 eV. The structures were scaled by 0.990 for PBEsol, which brings the pure host to that functional's own volume. There is no spin–orbit coupling, and no vibration or temperature. Neighbours are listed out to 3.46 Å, or to 1.22 times the nearest one's distance if that is more.", "known_errors": "No segregation energy has been checked against a measurement. Wider or longer cells moved ten guests' energies by 0.003 eV (3%) on average, and at most by 0.019. A search with about three times the starts, and harder shakes, changed one of 32 cases drawn at random by over 0.01 eV: an interstitial H, by 0.08. None of those guests had a lone pair.", "segregation_energy_on_the_site_nearest_the_fault's_middle_eV": {"r2SCAN": -0.012, "HSE06": -0.018, "PBEsol": -0.015}, "agreement": "The methods agree on the sign. They span 0.006, or 40% of their mean size.", "sites": [{"height_ang": 1.42, "segregation_energy_eV": {"r2SCAN": -0.012, "HSE06": -0.018, "PBEsol": -0.015}, "r2SCAN": {"without_the_guest": {"stacking": "hexagonal", "neighbours_ang": "4 Cd at 2.841", "bader_charge_e": -0.62}, "neighbours_ang": "4 Cd at 2.282", "move_off_the_site_ang": 0.01, "bader_charge_e": -1.2, "gap_on_a_mesh_that_misses_the_band_edges_eV": 1.41}}, {"height_ang": -2.37, "segregation_energy_eV": {"r2SCAN": 0.009, "HSE06": 0.008, "PBEsol": 0.009}, "r2SCAN": {"without_the_guest": {"stacking": "cubic", "neighbours_ang": "4 Cd at 2.841", "bader_charge_e": -0.62}, "neighbours_ang": "1 Cd at 2.279, 3 Cd at 2.285", "move_off_the_site_ang": 0.02, "bader_charge_e": -1.19, "gap_on_a_mesh_that_misses_the_band_edges_eV": 1.39}}, {"height_ang": 5.21, "segregation_energy_eV": {"r2SCAN": 0.003}, "r2SCAN": {"without_the_guest": {"stacking": "cubic", "neighbours_ang": "4 Cd at 2.840", "bader_charge_e": -0.62}, "neighbours_ang": "1 Cd at 2.279, 3 Cd at 2.284", "move_off_the_site_ang": 0.0, "bader_charge_e": -1.19, "gap_on_a_mesh_that_misses_the_band_edges_eV": 1.39}}, {"height_ang": -6.16, "segregation_energy_eV": {"r2SCAN": 0.0}, "r2SCAN": {"without_the_guest": {"stacking": "cubic", "neighbours_ang": "4 Cd at 2.840", "bader_charge_e": -0.62}, "neighbours_ang": "2 Cd at 2.281, 2 Cd at 2.284", "move_off_the_site_ang": 0.0, "bader_charge_e": -1.19, "gap_on_a_mesh_that_misses_the_band_edges_eV": 1.38}}, {"height_ang": 8.99, "role": "the reference", "stands_at_eV": 0.0, "r2SCAN": {"without_the_guest": {"stacking": "cubic", "neighbours_ang": "4 Cd at 2.840", "bader_charge_e": -0.62}, "neighbours_ang": "1 Cd at 2.279, 3 Cd at 2.284", "move_off_the_site_ang": 0.0, "bader_charge_e": -1.19, "gap_on_a_mesh_that_misses_the_band_edges_eV": 1.38}}], "change_in_the_fault's_energy_for_each_percent_of_those_sites_mJ_per_m2": {"about": "It's an estimate for dilute guests spread at random, with no segregation. One part sums the energies on the 3 atomic planes of Te nearest the fault, and is uncertain by about 0.1, from the reference alone. The other is from the fault's own stress, as each per cent changes the lattice by −0.251%, taken as alike along all axes.", "r2SCAN": -0.2, "its_parts": {"from_the_sites": 0.0, "from_the_lattice": -0.2}}, "relaxation_volume_at_the_reference_from_the_cell's_pressure_r2SCAN_ang3": -53.2, "clean_fault_r2SCAN": {"energy_mJ_per_m2": 4.6, "expansion_along_the_normal_ang": 0.01, "volume_for_each_site_ang3": 35.27}, "perfect_crystal_r2SCAN": {"space_group": "F-43m (216)", "unstrained_cell_to_which_the_indices_refer": {"a_ang": 6.558, "b_ang": 6.558, "c_ang": 6.558, "alpha": 90.0, "beta": 90.0, "gamma": 90.0}, "bulk_modulus_at_fixed_shape_and_sites_GPa": 40, "unstrained_gap_eV": 1.17}, "structures_r2SCAN": {"about": "The atoms are those nearest the guest, in Å from it, with z along the fault's normal.", "cell_ang": [[13.911, -8.031, 0.0], [0.0, 16.063, 0.0], [0.0, 0.0, 37.88]], "at_a_height_of_1.42_ang": ["O 0.000 0.000 0.000", "Cd 0.000 0.000 -2.281", "Cd 1.868 1.079 0.748", "Cd 0.000 -2.157 0.748", "Cd -1.868 1.079 0.748", "Te 2.227 1.286 -3.626", "Te 0.000 -2.571 -3.627", "Te -2.227 1.286 -3.627", "Te 2.241 1.293 3.619", "Te -2.240 1.293 3.619", "Te 0.001 -2.588 3.619", "Te -2.238 -3.876 0.025", "Te -4.475 -0.001 0.025", "Te 2.237 3.876 0.025", "Te 4.476 -0.001 0.025", "Te 2.239 -3.876 0.025", "Te -2.237 3.876 0.025"], "at_the_reference": ["O 0.000 0.000 0.000", "Cd 0.000 0.000 -2.279", "Cd 1.867 1.078 0.753", "Cd 0.000 -2.156 0.753", "Cd -1.867 1.078 0.753", "Te 2.241 1.294 3.619", "Te 0.000 -2.587 3.619", "Te -2.241 1.294 3.619", "Te -2.219 -1.282 -3.638", "Te 2.220 -1.282 -3.638", "Te 0.000 2.563 -3.638", "Te 2.249 3.870 0.015", "Te 4.476 0.012 0.015", "Te -2.227 -3.882 0.015", "Te 2.228 -3.882 0.015", "Te -4.476 0.012 0.015", "Te -2.249 3.870 0.015"]}, "run_times": ["r²SCAN relaxation of the perfect crystal, in the DFT code (2 atoms): 9 s on 8 vCPUs (AMD EPYC).", "r²SCAN relaxation of a fault, with single points of it and of the perfect crystal, in the DFT code (20 atoms): 92 s on 16 vCPUs (AMD EPYC).", "a search of a guest's sites and forms on the learned potential PET-MAD (240 atoms): 88 s on 16 vCPUs (Intel Xeon).", "r²SCAN runs of the wide cell without a guest, in the DFT code, 2 runs (240 atoms): 250 to 356 s each on 16 vCPUs (AMD EPYC, AMD EPYC 9755).", "r²SCAN relaxation and single point of a guest at one site, in the DFT code, 5 runs (240 atoms): 53 to 60 s each on one H100.", "HSE06 single points on r²SCAN's structures, in the DFT code (240 atoms): 360 s on one H100.", "PBEsol search for the perfect crystal's volume, in the DFT code (2 atoms): 4 s on 8 vCPUs (AMD EPYC).", "PBEsol single points on r²SCAN's structures, in the DFT code, 3 runs (240 atoms): 24 s each on one H100."]}